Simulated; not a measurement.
{"series": "Paramagnetic pairs with Cd on a site of Ga in zinc-blende GaP, at the charge -1", "what_changes": "its partner (a small v is a vacancy)", "about": "These values are gathered from the members' own records, and the series may have further members that aren't given here. A pair of members is compared in the methods that have both. The methods disagree on it if two put it in opposite orders, each by more than any stated margin, and it's otherwise too close to tell if one is within that margin. Signs are counted likewise. A percentage is null where the mean size is within the margin. Agreement between methods doesn't show that they're right.", "quantities": [{"quantity": "the principal hyperfine coupling of ⁶⁹Ga, for the shell and along the axis where it's largest in HSE06, in MHz", "methods_and_checks": ["These are calculated by DFT in VASP, in HSE06, a dielectric-dependent PBE0, r²SCAN and PBEsol, all at HSE06's static structure, with no spin–orbit coupling. Even in the hybrids, a small isotropic part can be off by tens of per cent or more for that reason, as each record's tests on radicals show. Each cell has one k-point. For the same spin density a coupling goes as 1/S. Against measured couplings, HSE06's median error in size was 7% for nuclei other than transition-metal guests' own, which passed our check, and 39% for those, which missed it: d³ and d⁵ ions were too small, and the d⁷ and d⁸ ions of Co, Ni and Cu too large."], "members": [{"member": "Cd_Ga, S = 1/2", "HSE06": -46.5, "DD-PBE0": -36.9, "r²SCAN": -37.7, "PBEsol": -26.8}, {"member": "H_i, S = 1/2", "note": "never the lowest charge", "HSE06": 503.0, "DD-PBE0": 483.0, "r²SCAN": 485.0, "PBEsol": 426.0}, {"member": "Mg_Ga, S = 1/2", "HSE06": -48.7, "DD-PBE0": -37.9, "r²SCAN": -38.7, "PBEsol": -26.6}, {"member": "O_P, S = 1/2", "note": "never the lowest charge; its spin is spread widely", "HSE06": 687.0, "DD-PBE0": 663.0, "r²SCAN": 696.0, "PBEsol": 587.0}, {"member": "Zn_Ga, S = 1/2", "HSE06": -47.7, "DD-PBE0": -37.2, "r²SCAN": -37.6, "PBEsol": -25.9}, {"member": "v_P, S = 1/2", "note": "In PBEsol this coupling differs between the one k-point and a mesh by 12% of the larger.", "HSE06": 2024.0, "DD-PBE0": 1907.0, "r²SCAN": 1946.0, "PBEsol": 1746.0}], "agreement": {"margin": 1.0, "all methods": {"on_each_member's_sign": {"agree": 6, "disagree": 0}, "on_each_pair's_order": {"agree": 12, "disagree": 0, "too_close_to_tell": 3}}, "DD-PBE0 against HSE06": {"on_each_member's_sign": {"agree": 6, "disagree": 0}, "on_each_pair's_order": {"agree": 12, "disagree": 0, "too_close_to_tell": 3}, "mean_difference": -21.7, "mean_absolute_difference_as_percent_of_the_mean_size": 5.7, "mean_absolute_difference_in_changes_between_members_as_percent_of_their_mean_size": 5.9}, "r²SCAN against HSE06": {"on_each_member's_sign": {"agree": 6, "disagree": 0}, "on_each_pair's_order": {"agree": 12, "disagree": 0, "too_close_to_tell": 3}, "mean_difference": -9.68, "mean_absolute_difference_as_percent_of_the_mean_size": 4.0, "mean_absolute_difference_in_changes_between_members_as_percent_of_their_mean_size": 4.0}, "PBEsol against HSE06": {"on_each_member's_sign": {"agree": 6, "disagree": 0}, "on_each_pair's_order": {"agree": 12, "disagree": 0, "too_close_to_tell": 3}, "mean_difference": -65.2, "mean_absolute_difference_as_percent_of_the_mean_size": 15.4, "mean_absolute_difference_in_changes_between_members_as_percent_of_their_mean_size": 15.0}}}, {"quantity": "the principal hyperfine coupling of ³¹P, for the shell and along the axis where it's largest in HSE06, in MHz", "methods_and_checks": ["These are calculated by DFT in VASP, in HSE06, a dielectric-dependent PBE0, r²SCAN and PBEsol, all at HSE06's static structure, with no spin–orbit coupling. Even in the hybrids, a small isotropic part can be off by tens of per cent or more for that reason, as each record's tests on radicals show. Each cell has one k-point. For the same spin density a coupling goes as 1/S. Against measured couplings, HSE06's median error in size was 7% for nuclei other than transition-metal guests' own, which passed our check, and 39% for those, which missed it: d³ and d⁵ ions were too small, and the d⁷ and d⁸ ions of Co, Ni and Cu too large."], "members": [{"member": "Cd_Ga, S = 1/2", "HSE06": 333.0, "DD-PBE0": 269.0, "r²SCAN": 319.0, "PBEsol": 222.0}, {"member": "H_i, S = 1/2", "note": "never the lowest charge. In PBEsol this coupling differs between the one k-point and a mesh by 24% of the larger.", "HSE06": -88.9, "DD-PBE0": -61.1, "r²SCAN": -74.9, "PBEsol": -22.3}, {"member": "Mg_Ga, S = 1/2", "HSE06": 326.0, "DD-PBE0": 255.0, "r²SCAN": 297.0}, {"member": "O_P, S = 1/2", "note": "never the lowest charge; its spin is spread widely. In PBEsol this coupling differs between the one k-point and a mesh by 18% of the larger.", "HSE06": 65.0, "DD-PBE0": 64.2, "r²SCAN": 65.2, "PBEsol": 57.8}, {"member": "Zn_Ga, S = 1/2", "note": "In PBEsol this coupling differs between the one k-point and a mesh by 12% of the larger.", "HSE06": 309.0, "DD-PBE0": 245.0, "r²SCAN": 288.0, "PBEsol": 198.0}, {"member": "v_P, S = 1/2", "HSE06": 166.0, "DD-PBE0": 160.0, "r²SCAN": 171.0, "PBEsol": 153.0}]}]}